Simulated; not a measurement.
{"material": "Pm-3m ScF₃(110) on F-43m InP(110)", "family": "junctions of semiconductors and insulators", "design": {"substrate": "InP", "film": "ScF3", "fit": 1}, "method": "One abrupt interface between two stoichiometric slabs in vacuum, at 0 K, with the film strained to the substrate. Indices are on the axes of each space group's standard setting. Each crystal was relaxed beforehand in r²SCAN+rVV10 in VASP. The learned potential PET-MAD ranked its faces and endings, and with D3 chose the arrangement, and but for magnetic metals and some other magnets set the film's thinning and inner displacements and each slab's far face, which DFT holds as they are. r²SCAN+rVV10 in our DFT code (PAW, 480 eV, dipole correction) relaxed up to 6 Å on each side of the interface, and the same atoms of each slab alone, for up to three pairs of endings. The values are those of the pair with the highest work of separation less the cost of its two cuts, which is the potential's less what the bare slabs gain in DFT. Band edges are those of the unstrained bulk crystals in HSE06, plus any spin–orbit shift from r²SCAN in VASP, lined up by the atoms' potentials in each slab's middle, and followed to the interface along any field there.", "check_against_measurements": {"summary": "The valence offsets were compared with published measurements on 103 pairs, whatever face was measured, and the conduction offsets on 40, many of them derived from measured gaps. They were 0.91 and 0.93 eV off (root mean square). Half of the valence offsets were within 0.38 eV, but 19 missed by over 1 eV, and the worst by 3.9 eV. Sorted afterwards, those with a face that is said to be made neutral by a partly filled plane, or with a warning of a field, did no better than predicting no change, and those with a gap of over 6 eV were about 1.2 eV off. The work and the dipole are unchecked. About a fifth of the library was added after this comparison: most of its magnets, ordered alloys and semimetals, every crystal of over 24 atoms, and those with Pr, Nd or a noble gas.", "properties": {"valence offset": {"bar": "missed, with a mean error in a change of 0.92 eV, against a bar of 0.35 and 1.76 for predicting no change", "least_change_taken_as_resolved": "0.95 eV"}, "conduction offset": {"bar": "missed, with a mean error in a change of 0.70 eV, against a bar of 0.35 and 1.42 for predicting no change", "least_change_taken_as_resolved": "0.95 eV"}}}, "known_limit": "Our DFT code often warns that a k-mesh, which is shifted off Γ, lacks the crystal's symmetry. For 107 bulk crystals with that warning, the HSE06 gaps were within 0.1 eV of VASP's. Its effect on the slabs is untested.", "warnings": ["Nothing tests how far the two crystals would react in time, or whether this interface could be grown. Other faces, endings or oxygen contents can give very different values."], "caution": "Some of these results are doubtful; see the notes after them.", "substrate": {"formula": "InP", "space_group": "F-43m", "lattice_lengths_A": [5.886, 5.886, 5.886], "face": "(110)", "cells_in_the_ending": 1, "outer_planes_before_relaxing": "InP, InP at 2.1 Å", "on_the_relaxed_bare_face": "each element's outermost atom lies at a depth of 0.0 Å for P and 0.7 Å for In", "hse06_gap_eV": 1.38, "r2scan_rvv10_gap_without_spin_orbit_coupling_eV": 1.06, "spin_orbit_coupling_included": true, "bare_ionisation_energy_eV": 5.62, "bare_electron_affinity_eV": 4.24}, "film": {"formula": "ScF3", "space_group": "Pm-3m", "lattice_lengths_A": [4.032, 4.032, 4.032], "face": "(110)", "cells_in_the_ending": 1, "outer_planes_before_relaxing": "F, ScF at 1.4 Å, F₂ at 2.9 Å (the cut goes through a plane of F₂, and leaves it partly filled, with F)", "on_the_relaxed_bare_face": "each element's outermost atom lies at a depth of 0.0 Å for F and 1.8 Å for Sc", "note": "The lattice lengths are the unstrained crystal's, and the bare levels the strained film's.", "hse06_gap_eV": 8.79, "r2scan_rvv10_gap_without_spin_orbit_coupling_eV": 6.98, "spin_orbit_coupling_included": false, "bare_ionisation_energy_eV": 12.99, "bare_electron_affinity_eV": 4.2}, "fit": "1 cell of ScF₃(110) on 1 of InP(110), with [001] along [1-10], in 24.5 Å² and 50 atoms; the film is strained by +3.2% and +3.2% in the plane and −2.6% along its normal", "values": {"valence_offset_eV": -5.54, "conduction_offset_eV": 1.87, "work_of_separation_J_per_m2": 0.86, "shortest_distance_across_A": 2.23, "interface_dipole_eV": 1.83, "alignment": "straddling (type I), with the lower conduction edge in InP and the higher valence edge in InP"}, "standard_errors": {}, "definitions": {"valence_offset_eV": "The film's valence edge less the substrate's.", "conduction_offset_eV": "The film's conduction edge less the substrate's.", "work_of_separation_J_per_m2": "The energy to part the interface into two relaxed slabs, with the film still strained.", "shortest_distance_across_A": "The shortest distance between an atom of the substrate and one of the film.", "interface_dipole_eV": "How far joining raises the film's levels against the substrate's, from where a common vacuum level puts them."}, "search": ["the learned potential PET-MAD, with D3's dispersion, relaxed 32 placings, and has a work of separation of 0.85 J/m² for this one", "InP ends, before relaxing and in one cell of its face, in InP, InP at 2.1 Å", "ScF₃ ends, before relaxing and in one cell of its face, in F, ScF at 1.4 Å, F₂ at 2.9 Å (the cut goes through a plane of F₂, and leaves it partly filled, with F)"], "other_endings": [], "bonding": "shortest distance across 2.23 Å (F–In, the film's atom first); contacts within 1.17 times their covalent radii and 0.7 Å of both atoms' shortest: F–In 4.1 per nm² at 2.23 Å, Sc–P 4.1 per nm² at 2.78 Å", "structure": {"cell_A": [[4.162, 0.0, 0.0], [0.0, 5.886, 0.0], [0.0, 0.0, 56.0]], "symbols": "In P In P In P In P In P In P In P In P In P In P In P F Sc F F F Sc F F F Sc F F F Sc F F F Sc F F F Sc F F F Sc F F", "substrate_atoms": 22, "positions_from_the_learned_potential_A": [[4.16, 5.47, 7.82], [2.08, 4.23, 7.16], [2.08, 2.93, 9.38], [0.0, 1.47, 9.48], [0.0, 5.87, 11.58], [2.08, 4.38, 11.52], [2.08, 2.94, 13.62], [0.0, 1.47, 13.62], [0.0, 0.0, 15.7], [2.08, 4.41, 15.7], [2.08, 2.94, 17.79], [0.0, 1.47, 17.79], [0.0, 0.0, 19.87], [2.08, 4.41, 19.87], [2.08, 2.94, 21.95], [0.0, 1.47, 21.95], [4.16, 5.87, 24.01], [2.08, 4.39, 24.04], [2.08, 2.95, 26.18], [4.16, 1.49, 26.05], [0.1, 5.71, 27.94], [2.14, 4.32, 28.31], [1.51, 2.71, 48.84], [1.51, 2.73, 47.01], [3.59, 2.74, 46.87], [1.51, 4.34, 45.83], [1.51, 1.14, 45.82], [1.51, 5.68, 44.35], [3.59, 5.68, 44.31], [1.51, 1.26, 42.98], [1.51, 4.2, 42.98], [1.51, 2.73, 41.59], [3.59, 2.73, 41.59], [1.51, 4.2, 40.2], [1.51, 1.26, 40.2], [1.51, 5.68, 38.81], [3.59, 5.68, 38.81], [1.51, 1.26, 37.43], [1.51, 4.2, 37.43], [1.51, 2.73, 36.04], [3.59, 2.73, 36.04], [1.51, 4.2, 34.65], [1.51, 1.26, 34.65], [1.5, 5.68, 33.3], [3.59, 5.67, 33.27], [1.56, 1.3, 31.94], [1.47, 4.35, 31.76], [1.53, 2.74, 30.57], [3.59, 2.78, 30.66], [1.09, 1.34, 29.22]], "relaxed_positions_A": [[4.16, 5.47, 7.82], [2.08, 4.23, 7.16], [2.08, 2.93, 9.38], [0.0, 1.47, 9.48], [0.0, 5.87, 11.58], [2.08, 4.38, 11.52], [2.08, 2.94, 13.62], [0.0, 1.47, 13.62], [0.0, 0.0, 15.7], [2.08, 4.41, 15.7], [2.08, 2.94, 17.79], [0.0, 1.47, 17.79], [0.0, 0.0, 19.87], [2.08, 4.41, 19.87], [2.08, 2.94, 21.95], [0.0, 1.47, 21.95], [4.16, 5.86, 24.0], [2.08, 4.39, 24.05], [2.07, 2.94, 26.19], [4.15, 1.48, 26.06], [0.08, 5.71, 27.95], [2.13, 4.31, 28.34], [1.52, 2.73, 48.84], [1.52, 2.75, 47.02], [3.6, 2.76, 46.88], [1.52, 4.36, 45.84], [1.52, 1.16, 45.83], [1.52, 5.69, 44.35], [3.6, 5.69, 44.31], [1.52, 1.28, 42.98], [1.52, 4.22, 42.98], [1.52, 2.75, 41.59], [3.6, 2.75, 41.59], [1.52, 4.22, 40.21], [1.52, 1.28, 40.21], [1.52, 5.69, 38.82], [3.6, 5.69, 38.82], [1.52, 1.28, 37.43], [1.52, 4.22, 37.43], [1.52, 2.75, 36.04], [3.6, 2.75, 36.04], [1.52, 4.22, 34.65], [1.52, 1.28, 34.65], [1.52, 5.7, 33.28], [3.6, 5.68, 33.29], [1.58, 1.32, 31.95], [1.47, 4.35, 31.78], [1.52, 2.75, 30.55], [3.59, 2.8, 30.69], [1.07, 1.33, 29.26]], "largest_force_eV_per_A": 0.06}, "notes_on_the_results": {"warnings": ["In the slab of ScF₃, the elements' potentials have shifted from the bulk's by amounts that differ by 0.30 eV, and their mean places its edges.", "ScF₃'s bare levels, and so the dipole, are those of its partly filled plane, and may be far from a real surface's. So may the line-up, where the crystals hardly bond.", "Alone, the slab of ScF₃ has rearranged, moving an atom of F by 1.5 Å. Its bare levels are that slab's, and the work is measured against it."]}, "run_times": ["structure search with the learned potential PET-MAD and D3 (50 atoms): 166 s on 16 vCPUs (AMD EPYC).", "r²SCAN+rVV10 potentials and edges of a bulk crystal in our DFT code, 2 runs (2 to 4 atoms): 6 to 13 s each on 16 vCPUs (AMD EPYC, Intel Xeon).", "HSE06 band edges of a bulk crystal in our DFT code, 2 runs (2 to 4 atoms): 5 to 19 s each on 16 vCPUs (AMD EPYC, Intel Xeon).", "r²SCAN+rVV10 relaxation of a slab in our DFT code, 3 runs (22 to 50 atoms): 19 to 92 s each on 16 vCPUs (AMD EPYC, Intel Xeon).", "r²SCAN+rVV10 single point of a slab in our DFT code, 3 runs (22 to 50 atoms): 10 to 32 s each on 16 vCPUs (AMD EPYC, Intel Xeon)."]}